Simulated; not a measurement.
{"formula": "Au5Ge2Te7", "space_group": "C2", "property": "Bader charges", "method": {"name": "r²SCAN+rVV10, with Bader's analysis of the density", "program": "our DFT code", "known_error": "In our tests on over 100 crystals, our DFT code's and VASP's mean charges of an element differed by 0.01 e in the median, and by about 0.3 e at most, in perchlorates, where our DFT code's match a calculation with all the electrons."}, "notes": ["Sites are numbered by element in the order of the structure's list, and are given only where an element's atoms differ by 0.05 e or more.", "A Bader charge is not an oxidation state: in a salt it's usually smaller, and in an alloy it also counts how the atoms share the space.", "Our own script averages the atoms' charges, and gives any maximum of the density on a bond between two like atoms of a non-metal or metalloid to those atoms.", "Electrons between the atoms, as in an electride, count as an atom's unless the density has a maximum there.", "The values leave out spin–orbit coupling."], "structure": {"cell": {"a": 13.766, "b": 6.241, "c": 9.811, "beta": 98.51}, "sites": [["Au", "2a", 0, 0, 0], ["Au", "4c", 0.1406, 0.0358, 0.4342], ["Au", "4c", 0.206, 0.5251, 0.1407], ["Ge", "4c", 0.0735, 0.5096, 0.7157], ["Te", "2b", 0, 0.7635, 0.5], ["Te", "4c", 0.0668, 0.267, 0.2122], ["Te", "4c", 0.1456, 0.7686, 0.919], ["Te", "4c", 0.2188, 0.2792, 0.6469]], "relaxed_in": "r²SCAN+rVV10", "starting_structure": "a guess, made by putting other elements into a known structure and scaling its cell"}, "values": {"mean_charges_e": {"Au": -0.27, "Ge": 0.39, "Te": 0.08}, "charges_of_unlike_sites_e": {"Te1": 0.0, "Te2": 0.1, "Te3": 0.09, "Te4": 0.09}, "mean_basin_volumes_Å3": {"Au": 28.6, "Ge": 21.9, "Te": 32.9}}, "ground_state": {"method": "r²SCAN+rVV10", "program": "our DFT code", "energy_above_hull_meV_per_atom": 84, "magnetic_order": "none"}, "run_times": {"this_property": ["Our DFT code, r²SCAN+rVV10 single point with Bader charges (14 atoms, 240 k-points): 56 s on 16 vCPUs (Intel Xeon)."]}}